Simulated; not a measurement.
{"material": "Fm-3m YB₁₂(100) on P4/nmm WO₃(001)", "family": "metals on semiconductors and insulators", "design": {"substrate": "WO3", "film": "YB12", "fit": 1}, "method": "One abrupt interface between two stoichiometric slabs in vacuum, at 0 K, with the film strained to the substrate. Indices are on the axes of each space group's standard setting. Each crystal was relaxed beforehand in r²SCAN+rVV10 in VASP. The learned potential PET-MAD ranked its faces and endings, and with D3 chose the arrangement, and but for magnetic metals and some other magnets set the film's thinning and inner displacements and each slab's far face, which DFT holds as they are. r²SCAN+rVV10 in our DFT code (PAW, 480 eV, dipole correction) relaxed up to 6 Å on each side of the interface, and the same atoms of each slab alone, for up to three pairs of endings. The values are those of the pair with the highest work of separation less the cost of its two cuts, which is the potential's less what the bare slabs gain in DFT. Band edges are those of the unstrained bulk crystals in HSE06, plus any spin–orbit shift from r²SCAN in VASP, lined up by the atoms' potentials in each slab's middle, and followed to the interface along any field there.", "check_against_measurements": {"summary": "The barriers were compared with published measurements on 249 pairs, whatever face was measured and with a pair's two barriers related by its measured gap, and were 0.45 eV off for electrons and 0.53 for holes (root mean square), with the largest misses on wide gaps. Their differences between two substrates under one metal beat predicting none, though for electrons only narrowly without the gaps of over 5 eV, but those between two metals on one substrate didn't: they were 0.44 eV off against 0.38, though 70% of those measured at 0.2 eV or more had the right sign. The works were compared with those of 62 pairs, mostly from liquid drops on ceramics or glass and then raised by 28% (the median by which the solid metals' calculated surface energies exceed their liquids' measured surface tensions), and were 0.76 J/m² too high on average, most of all on nitrides, SiC and diamond, and their differences were worse than predicting none (1.04 against 0.54 J/m²). The dipole is unchecked. Where two metals' barriers were calculated to differ by 0.65 eV or more, the measured difference was typically a third of that, so a ranking of metals is the calculation's, and may not hold in real contacts. The 25 electron barriers that were calculated at 0.6 eV or less, with 1.5 eV or more for holes, were 0.5 eV too low on average. About a fifth of the library was added after this comparison: most of its magnets, ordered alloys and semimetals, every crystal of over 24 atoms, and those with Pr, Nd or a noble gas. Eleven electron barriers with those metals, seven of them Cr's, were then 0.77 eV off, or 0.43 without Cr on BN, which was 2.2 eV too low. Three more were stopped unfinished.", "properties": {"electron barrier": {"bar": "missed, with an error in a change of substrate of 0.63 eV, against a bar of 0.40 and 1.31 for predicting no change", "least_change_taken_as_resolved": "0.65 eV"}, "hole barrier": {"bar": "missed, with an error in a change of substrate of 0.80 eV, against a bar of 0.40 and 1.71 for predicting no change", "least_change_taken_as_resolved": "0.8 eV"}}, "failed": {"a barrier's change between two metals on one substrate": "an error of 0.44 eV, against a bar of 0.40 and 0.38 for predicting no change", "work of separation": "an error in a change of 1.04 J/m², against a bar of 0.45 and 0.54 for predicting no change"}}, "known_limit": "Against measurements of liquid metals on crystals with a gap, this method's works of separation did worse than predicting no change. They are those of ideal, clean faces, and can be many times the measured ones, above all on diamond, SiC and nitrides.", "warnings": ["Nothing tests how far the two crystals would react in time, or whether this interface could be grown. Other faces, endings or oxygen contents can give very different values."], "caution": "Some of these results are doubtful; see the notes after them.", "substrate": {"formula": "WO3", "space_group": "P4/nmm", "lattice_lengths_A": [5.302, 5.302, 3.92], "face": "(001)", "cells_in_the_ending": 1, "outer_planes_before_relaxing": "O, WO₄ at 2.0 Å, W at 2.3 Å (the cut goes through a plane of O₂, and leaves it partly filled, with O)", "on_the_relaxed_bare_face": "each element's outermost atom lies at a depth of 0.0 Å for O and 1.7 Å for W", "hse06_gap_eV": 1.66, "r2scan_rvv10_gap_without_spin_orbit_coupling_eV": 0.94, "spin_orbit_coupling_included": true, "bare_ionisation_energy_eV": 8.55, "bare_electron_affinity_eV": 6.88}, "film": {"formula": "YB12", "space_group": "Fm-3m", "lattice_lengths_A": [7.488, 7.488, 7.488], "face": "(100)", "cells_in_the_ending": 1, "outer_planes_before_relaxing": "YB₄, B₄ at 1.3 Å, B₄ at 2.5 Å", "on_the_relaxed_bare_face": "each element's outermost atom lies at a depth of 0.0 Å for B and 0.1 Å for Y", "note": "The lattice lengths are the unstrained crystal's, and the bare levels the strained film's.", "bare_work_function_eV": 3.63}, "fit": "1 cell of YB₁₂(100) on 1 of WO₃(001), with [01-1] along [100], in 28.1 Å² and 87 atoms; the film is strained by +0.1% and +0.1% in the plane and +0.0% along its normal", "values": {"electron_barrier_eV": -0.92, "hole_barrier_eV": 2.58, "work_of_separation_J_per_m2": 1.66, "shortest_distance_across_A": 1.42, "interface_dipole_eV": -2.34}, "standard_errors": {"electron_barrier_eV": 0.92, "hole_barrier_eV": 0.92, "interface_dipole_eV": 0.92}, "definitions": {"electron_barrier_eV": "The substrate's conduction edge less the Fermi level.", "hole_barrier_eV": "The Fermi level less the substrate's valence edge.", "work_of_separation_J_per_m2": "The energy to part the interface into two relaxed slabs, with the film still strained.", "shortest_distance_across_A": "The shortest distance between an atom of the substrate and one of the film.", "interface_dipole_eV": "How far joining raises the film's levels against the substrate's, from where a common vacuum level puts them.", "standard_errors": "Rough allowances for tied endings, a field in a slab, charge in r²SCAN's bands or a semimetal's gap on the k-mesh. They aren't statistical, and leave out the method's own error."}, "search": ["the learned potential PET-MAD, with D3's dispersion, relaxed 32 placings of 2 pairs of endings, and has a work of separation of 1.65 J/m² for this one", "WO₃ ends, before relaxing and in one cell of its face, in O, WO₄ at 2.0 Å, W at 2.3 Å (the cut goes through a plane of O₂, and leaves it partly filled, with O)", "YB₁₂ ends, before relaxing and in one cell of its face, in YB₄, B₄ at 1.3 Å, B₄ at 2.5 Å"], "other_endings": ["in the same DFT with YB₁₂ ending in B₄, B₄ at 1.2 Å, YB₄ at 2.5 Å, which ranks 0.60 J/m² behind: electron barrier −0.94 eV, hole barrier 2.60 eV, dipole −0.78 eV and work of separation 1.14 J/m², with a bare work function of 5.17 eV for YB₁₂ and B–O nearest across (its joined cell's furthest atom, of B, moved 0.49 Å; less sure, for charge in r²SCAN's own bands and a negative barrier)"], "bonding": "shortest distance across 1.42 Å (B–O, the film's atom first); contacts within 1.17 times their covalent radii and 0.7 Å of both atoms' shortest: B–O 3.6 per nm² at 1.42 Å, Y–O 3.6 per nm² at 2.41 Å", "structure": {"cell_A": [[5.302, 0.0, 0.0], [0.0, 5.302, 0.0], [0.0, 0.0, 48.0]], "symbols": "O W O O O O W O O W O O O O W O O W O O O O W O O W O O O O W O O W O O O O W O O W O O O O W O B B B B B B B B Y B B B B B B B B B B B B Y B B B B B B B B B B B B Y B B B B", "substrate_atoms": 48, "positions_from_the_learned_potential_A": [[5.3, 2.65, 6.73], [0.01, 2.65, 8.41], [3.95, 1.3, 8.69], [1.35, 1.3, 8.69], [1.35, 4.01, 8.68], [3.94, 4.0, 8.68], [2.66, 0.0, 9.1], [5.3, 2.66, 10.74], [2.65, 5.3, 10.82], [0.0, 2.65, 12.49], [3.98, 1.33, 12.75], [1.33, 1.33, 12.75], [1.33, 3.98, 12.75], [3.98, 3.98, 12.75], [2.65, 0.0, 13.0], [0.0, 2.65, 14.66], [2.65, 0.0, 14.76], [0.0, 2.65, 16.41], [3.98, 1.33, 16.67], [1.33, 1.33, 16.67], [1.33, 3.98, 16.67], [3.98, 3.98, 16.67], [2.65, 0.0, 16.92], [0.0, 2.65, 18.58], [2.65, 0.0, 18.68], [0.0, 2.65, 20.33], [3.98, 1.33, 20.59], [1.33, 1.33, 20.59], [1.33, 3.98, 20.59], [3.98, 3.98, 20.59], [2.65, 0.0, 20.84], [0.0, 2.65, 22.5], [2.65, 0.0, 22.6], [0.0, 2.65, 24.25], [3.98, 1.33, 24.51], [1.33, 1.33, 24.51], [1.33, 3.98, 24.51], [3.98, 3.98, 24.51], [2.64, 0.01, 24.59], [0.17, 2.52, 26.45], [2.55, 0.07, 26.52], [0.01, 2.65, 28.16], [3.87, 1.46, 28.39], [1.14, 1.24, 28.93], [1.42, 3.87, 28.5], [4.11, 4.07, 28.28], [2.68, 5.29, 28.36], [2.94, 5.2, 30.31], [1.9, 5.25, 41.27], [5.2, 1.96, 41.27], [0.31, 0.36, 41.23], [1.5, 1.55, 41.23], [2.89, 4.27, 40.42], [4.22, 2.94, 40.41], [4.59, 4.64, 40.21], [2.52, 2.57, 40.22], [0.9, 0.96, 38.8], [3.54, 0.09, 38.99], [3.56, 1.82, 38.99], [1.77, 3.62, 38.99], [0.04, 3.6, 38.99], [4.47, 2.7, 37.72], [2.64, 4.52, 37.72], [2.68, 2.74, 37.69], [4.43, 4.48, 37.7], [0.01, 1.85, 36.49], [1.8, 0.06, 36.48], [1.8, 1.85, 36.48], [0.01, 0.06, 36.49], [3.54, 3.62, 35.29], [0.96, 2.77, 35.24], [0.88, 4.48, 35.22], [4.4, 0.91, 35.24], [2.69, 0.96, 35.23], [1.85, 5.28, 34.01], [5.22, 1.96, 34.12], [0.1, 0.19, 33.87], [1.69, 1.73, 33.89], [2.72, 4.41, 32.8], [4.32, 2.91, 32.98], [4.52, 4.63, 32.63], [2.64, 2.53, 32.64], [1.05, 0.86, 31.27], [3.72, 0.26, 31.41], [3.98, 2.02, 31.56], [1.52, 3.45, 31.86], [5.18, 3.33, 31.53]], "relaxed_positions_A": [[5.3, 2.65, 6.73], [0.01, 2.65, 8.41], [3.95, 1.3, 8.69], [1.35, 1.3, 8.69], [1.35, 4.01, 8.68], [3.94, 4.0, 8.68], [2.66, 0.0, 9.1], [5.3, 2.66, 10.74], [2.65, 5.3, 10.82], [0.0, 2.65, 12.49], [3.98, 1.33, 12.75], [1.33, 1.33, 12.75], [1.33, 3.98, 12.75], [3.98, 3.98, 12.75], [2.65, 0.0, 13.0], [0.0, 2.65, 14.66], [2.65, 0.0, 14.76], [0.0, 2.65, 16.41], [3.98, 1.33, 16.67], [1.33, 1.33, 16.67], [1.33, 3.98, 16.67], [3.98, 3.98, 16.67], [2.65, 0.0, 16.92], [0.0, 2.65, 18.58], [2.65, 0.0, 18.68], [0.0, 2.65, 20.33], [3.98, 1.33, 20.59], [1.33, 1.33, 20.59], [1.33, 3.98, 20.59], [3.98, 3.98, 20.59], [2.65, 0.0, 20.84], [0.0, 2.65, 22.5], [2.65, 0.0, 22.6], [0.0, 2.65, 24.25], [3.98, 1.33, 24.51], [1.33, 1.33, 24.51], [1.33, 3.98, 24.51], [3.98, 3.98, 24.51], [2.64, 0.01, 24.64], [0.17, 2.53, 26.45], [2.54, 0.06, 26.53], [-0.02, 2.65, 28.16], [3.83, 1.48, 28.36], [1.13, 1.22, 28.91], [1.42, 3.85, 28.51], [4.1, 4.08, 28.26], [2.65, 5.29, 28.39], [2.98, 5.21, 30.26], [1.96, 5.25, 41.23], [5.25, 1.96, 41.23], [0.36, 0.36, 41.19], [1.55, 1.55, 41.19], [2.95, 4.27, 40.37], [4.28, 2.94, 40.37], [4.64, 4.64, 40.17], [2.58, 2.57, 40.17], [0.96, 0.96, 38.75], [3.59, 0.09, 38.95], [3.62, 1.82, 38.94], [1.83, 3.62, 38.95], [0.1, 3.59, 38.95], [4.52, 2.7, 37.68], [2.7, 4.52, 37.68], [2.74, 2.74, 37.65], [4.49, 4.48, 37.66], [0.06, 1.85, 36.45], [1.86, 0.06, 36.44], [1.85, 1.85, 36.44], [0.07, 0.06, 36.44], [3.6, 3.63, 35.2], [1.01, 2.77, 35.2], [0.94, 4.48, 35.18], [4.46, 0.92, 35.19], [2.75, 0.96, 35.18], [1.88, 5.31, 33.95], [5.31, 1.93, 34.04], [0.12, 0.15, 33.85], [1.79, 1.76, 33.87], [2.7, 4.49, 32.71], [4.44, 2.85, 32.9], [4.56, 4.59, 32.59], [2.71, 2.56, 32.59], [1.06, 0.88, 31.3], [3.72, 0.26, 31.42], [4.01, 2.02, 31.49], [1.58, 3.5, 31.82], [5.23, 3.32, 31.46]], "largest_force_eV_per_A": 0.044}, "notes_on_the_results": {"warnings": ["Alone, the slab of WO₃ carries a field, by which its bare levels were moved 0.13 eV.", "WO₃'s bare levels, and so the dipole, are those of its partly filled plane, and may be far from a real surface's. So may the line-up, where the crystals hardly bond.", "The Fermi level has reached r²SCAN's own conduction band, whose carriers hold it back, so the barriers are less sure. The edges are read just behind the relaxed atoms.", "A negative barrier's size isn't reliable, since the edges were corrected after the charge had settled, and the k-mesh misses the band's extremum. It means that there is little or no barrier, and that the other is about the gap."]}, "run_times": ["structure search with the learned potential PET-MAD and D3 (87 atoms): 240 s on 16 vCPUs (AMD EPYC).", "r²SCAN+rVV10 potentials and edges of a bulk crystal in our DFT code (8 atoms): 8 s on 16 vCPUs (Intel Xeon).", "HSE06 band edges of a bulk crystal in our DFT code (8 atoms): 5 s on 16 vCPUs (AMD EPYC).", "r²SCAN+rVV10 relaxation of a slab in our DFT code, 5 runs (39 to 87 atoms): 46 to 303 s each on 16 vCPUs (AMD EPYC).", "r²SCAN+rVV10 single point of a slab in our DFT code, 5 runs (39 to 87 atoms): 10 to 68 s each on 16 vCPUs (AMD EPYC)."]}